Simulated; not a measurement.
{"series": "Thermal ALD on Ru(10-15) from RuCp2", "what_changes": "the co-reactant", "about": "These values are gathered from the members' own records, and the series may have further members that aren't given here. A pair of members is compared in the methods that have both. The methods disagree on it if two put it in opposite orders, each by more than any stated margin, and it's otherwise too close to tell if one is within that margin. Signs are counted likewise. A percentage is null where the mean size is within the margin. Agreement between methods doesn't show that they're right.", "quantities": [{"quantity": "the lowest temperature at which the film grows, limited or not, in K", "methods_and_checks": ["Our own mean-field simulations of thermal ALD on one face of the film, every 25 °C from 50 to 650 °C, with rate constants from plane-wave DFT: rev-vdW-DF2's structures and vibrations, and each functional's single points. Doses are 10 Pa of the precursor for 2 s and 100 Pa of each co-reactant for 10 s. optB88-vdW is close kin to rev-vdW-DF2, and RPBE has no dispersion, which can give a molecule a false barrier to landing. The model has only the film's own surface and buries free carbon only where a quantity says so, so it can miss the decomposition that ends a real window. It assumes that by-products never return, so that an uphill cycle can run, that a dose of Si or B limits itself, and that just one layer of a compound film can react in a cycle, and mixes freely. It also assumes that H and a co-reactant's own species don't crowd the precursor's, though in DFT's layers they do. Many windows rest on that, so a note gives rev-vdW-DF2's value with shared crowding where it differs. Each cycle has its own list of steps, whose choice can change a carbon-bearing precursor's growth hundreds of times, and decide whether there is any. A full layer can jam, since a step's products need their whole size in it, which can give a false lack of growth. Growth can be very sensitive to those sizes: making one residue 7% smaller cut one cycle's a hundredfold, and giving fragments that differ only in H their own sizes, in place of one, moved some onsets by over 200 K, in several functionals alike. Growth counts as the film's where it's near its composition, the precursor doesn't go on depositing with its residues, and no one foreign solid stays favoured, with over one atom a nm² of its foreign elements on the face, through all the doses (in unlimited growth, the precursor's) of the last cycle, or of most of the last ones where they swing. One usually is after some dose, so a real film may be impure. Growth doesn't count as self-limited where a longer dose of the precursor, or of a co-reactant with Al or Zn, was found to raise the deposit steeply, to several layers. All four functionals put every checked deposition from a halide, a carbonyl or RuO4 too far uphill, by about half of its enthalpy's mean size, so a lack of growth, or etching, may be false even where they agree. This model missed our pass mark against published processes (70% of each outcome right, and temperatures within 50 K, better than guessing their median and 75% in order). So did an earlier version, whose cases guided its changes. It ran at its own doses, on flat faces, and is fitted to no case, but wasn't built blind to any. Growth counted, self-limited or not, at any temperature that the paper tried, unless one foreign solid stayed favoured. The figures are rev-vdW-DF2's. Its new cases are too few for a pass. Of 6 processes that grew the metal, it grew it in 3, but all of those are just old cases with one more dose. In 6 that grew an oxide or a nitride, it grew no metal, but nothing else either. For 7 precursors, its temperatures of decomposition were a mean 219 K from the published ones (42% of the absolute temperature; +162 K with its sign), or 120 K (23%; +40 K) if their carbon can become graphite, against 85 K for guessing their median. Many of the published ones are only upper bounds, and one is disputed. On the old cases, which are no test of the changes, it grew the metal in 19 of the 24 that did (RPBE in 4, and rev-vdW-DF2 in 2 if every adsorbate crowds every other), and wrongly in 3 of the 11 that didn't. It was off by 78 K (16%; +58 K) in 18 lowest reported temperatures of growth, against 47 K for guessing, and by 267 K (50%; +255 K) in 8 of decomposition, or 126 K (24%; +37 K) with graphite, against 86 K. Temperatures outside 50 to 650 °C count as those ends, and without graphite 9 of the 15 precursors didn't decompose below 650 °C. Most of the processes that grew the metal burn the ligands of Ru, Rh or Ir, and none confirms the model's growth from a chloride, or of a silicide or an aluminide. The model also missed our pass mark on published processes for Co, Cu, Ni, Pt, W and four nitrides, with no silicide or aluminide among them. They were listed beforehand, but the model was then changed after runs on closely related cycles, and a few weren't calculated. In rev-vdW-DF2 it grew the metal in 13 of 15 that did (7 if every adsorbate crowds every other, and 4 in RPBE), though two of those were only a Cu precursor's own decomposition. The count stayed at 13 until more of nitrogen's steps were added, which made it 14, but that came after these results had been seen, so the gain is no test. It grew the metal in just 2 of 12 more that had been set aside as poorer tests. It grew a conducting nitride in 2 of 10 that did, and only from 450 °C. Of 28 that gave an oxide, another nitride or nothing, it wrongly grew the conductor in 11 (4 with that crowding), and nothing in 14. With O₂ or O₃ as the only co-reactant, all 12 processes of Co, Cu, Ni and W really gave oxides, but it gave the metal in 7. It was off by a mean 122 K (23% of the absolute temperature; +89 K with its sign) in 11 lowest reported temperatures of growth, most of all on the nitrides, against 79 K for guessing their median. In 11 temperatures of decomposition, many only bounds and none on Cu or Ni, it was off by 264 K (51%; +264 K), or 135 K (26%; +84 K) with graphite, against 66 K. Those figures count as 650 °C the 2 that didn't grow below that, and the 7 that didn't decompose (1 with graphite)."], "members": [{"member": "CH3OH", "note": "None up to 923 K in rev-vdW-DF2, r²SCAN+rVV10, optB88-vdW and RPBE. In the model all sites are alike, and each fragment and top has the best place that was found, so on this face every site can act as the step's edge, and the terraces have no paths of their own. As the precursor lands, a ligand already lets go of much of its hold on the metal, so its binding includes that, and its first barriers aren't those of the whole molecule. Whether a search finds such a form is partly chance, and can make similar precursors' binding differ by over 2 eV. The precursor's carbon has no sink in the model's main runs, so any that stays shuts the face, and limits the growth by assumption. A lack of deposition by the precursor alone, or a window's upper end, is therefore no sign that it's stable. In the other limit, if its carbon can also become graphite with no barrier, which may be too easy, the precursor alone first goes on depositing at 300 °C in rev-vdW-DF2. Only bare C atoms and chains become graphite, so any other fragments can jam the face, and delay that by over 100 K."}, {"member": "H2", "note": "None up to 923 K in rev-vdW-DF2, r²SCAN+rVV10, optB88-vdW and RPBE. The cycles already deposit from 548 K in rev-vdW-DF2 (solid C), 598 K in r²SCAN+rVV10 (solid C) and 548 K in optB88-vdW (solid C), and only the favouring of that solid keeps this from counting. How much of it would form wasn't calculated. In the model all sites are alike, and each fragment and top has the best place that was found, so on this face every site can act as the step's edge, and the terraces have no paths of their own. As the precursor lands, a ligand already lets go of much of its hold on the metal, so its binding includes that, and its first barriers aren't those of the whole molecule. Whether a search finds such a form is partly chance, and can make similar precursors' binding differ by over 2 eV. The precursor's carbon has no sink in the model's main runs, so any that stays shuts the face, and limits the growth by assumption. A lack of deposition by the precursor alone, or a window's upper end, is therefore no sign that it's stable. In the other limit, if its carbon can also become graphite with no barrier, which may be too easy, the precursor alone first goes on depositing at 300 °C in rev-vdW-DF2. Only bare C atoms and chains become graphite, so any other fragments can jam the face, and delay that by over 100 K."}, {"member": "H2O", "note": "With shared crowding, 823 K. At 325 °C rev-vdW-DF2 favours solid C after RuCp2, by 0.12 eV an atom; and RuO2 after H2O, by 0.15 eV an atom. The model keeps such atoms on top, for another dose to remove, so a real film may be less pure, or that solid. In the model all sites are alike, and each fragment and top has the best place that was found, so on this face every site can act as the step's edge, and the terraces have no paths of their own. As the precursor lands, a ligand already lets go of much of its hold on the metal, so its binding includes that, and its first barriers aren't those of the whole molecule. Whether a search finds such a form is partly chance, and can make similar precursors' binding differ by over 2 eV. The precursor's carbon has no sink in the model's main runs, so any that stays shuts the face, and limits the growth by assumption. A lack of deposition by the precursor alone, or a window's upper end, is therefore no sign that it's stable. In the other limit, if its carbon can also become graphite with no barrier, which may be too easy, the precursor alone first goes on depositing at 300 °C in rev-vdW-DF2. Only bare C atoms and chains become graphite, so any other fragments can jam the face, and delay that by over 100 K.", "rev-vdW-DF2": 498.0, "r²SCAN+rVV10": 523.0, "optB88-vdW": 473.0, "RPBE": 598.0}, {"member": "HCOOH", "note": "With shared crowding, 598 K. At 325 °C rev-vdW-DF2 favours solid C after RuCp2, by 0.59 eV an atom. The model keeps such atoms on top, for another dose to remove, so a real film may be less pure, or that solid. In the model all sites are alike, and each fragment and top has the best place that was found, so on this face every site can act as the step's edge, and the terraces have no paths of their own. As the precursor lands, a ligand already lets go of much of its hold on the metal, so its binding includes that, and its first barriers aren't those of the whole molecule. Whether a search finds such a form is partly chance, and can make similar precursors' binding differ by over 2 eV. The precursor's carbon has no sink in the model's main runs, so any that stays shuts the face, and limits the growth by assumption. A lack of deposition by the precursor alone, or a window's upper end, is therefore no sign that it's stable. In the other limit, if its carbon can also become graphite with no barrier, which may be too easy, the precursor alone first goes on depositing at 300 °C in rev-vdW-DF2. Only bare C atoms and chains become graphite, so any other fragments can jam the face, and delay that by over 100 K. At 350 °C in RPBE, where no growth is given, Ru starts to deposit within 200 more cycles, though perhaps not as the pure film. A functional was run so long at one temperature at most, so growth may start late at others too. At 250 °C in rev-vdW-DF2; 300 °C in r²SCAN+rVV10; 225 °C in optB88-vdW; 375 °C in RPBE the cycles don't settle, but swing, and their mean is given. Such swings need the model's uniform layer, and may not be real.", "rev-vdW-DF2": 523.0, "r²SCAN+rVV10": 598.0, "optB88-vdW": 498.0, "RPBE": 648.0}, {"member": "N2H4", "note": "With shared crowding, 773 K. The cycles already deposit from 698 K in r²SCAN+rVV10 (solid C) and 648 K in optB88-vdW (solid C), and only the favouring of that solid keeps this from counting. How much of it would form wasn't calculated. At 425 °C rev-vdW-DF2 favours solid C after RuCp2, by 0.49 eV an atom. The model keeps such atoms on top, for another dose to remove, so a real film may be less pure, or that solid. In the model all sites are alike, and each fragment and top has the best place that was found, so on this face every site can act as the step's edge, and the terraces have no paths of their own. As the precursor lands, a ligand already lets go of much of its hold on the metal, so its binding includes that, and its first barriers aren't those of the whole molecule. Whether a search finds such a form is partly chance, and can make similar precursors' binding differ by over 2 eV. The precursor's carbon has no sink in the model's main runs, so any that stays shuts the face, and limits the growth by assumption. A lack of deposition by the precursor alone, or a window's upper end, is therefore no sign that it's stable. In the other limit, if its carbon can also become graphite with no barrier, which may be too easy, the precursor alone first goes on depositing at 300 °C in rev-vdW-DF2. Only bare C atoms and chains become graphite, so any other fragments can jam the face, and delay that by over 100 K.", "rev-vdW-DF2": 698.0, "r²SCAN+rVV10": 723.0, "optB88-vdW": 698.0, "RPBE": 698.0}, {"member": "NH3", "note": "With shared crowding, 898 K. The cycles already deposit from 748 K in rev-vdW-DF2 (solid C) and 723 K in optB88-vdW (solid C), and only the favouring of that solid keeps this from counting. How much of it would form wasn't calculated. In the model all sites are alike, and each fragment and top has the best place that was found, so on this face every site can act as the step's edge, and the terraces have no paths of their own. As the precursor lands, a ligand already lets go of much of its hold on the metal, so its binding includes that, and its first barriers aren't those of the whole molecule. Whether a search finds such a form is partly chance, and can make similar precursors' binding differ by over 2 eV. The precursor's carbon has no sink in the model's main runs, so any that stays shuts the face, and limits the growth by assumption. A lack of deposition by the precursor alone, or a window's upper end, is therefore no sign that it's stable. In the other limit, if its carbon can also become graphite with no barrier, which may be too easy, the precursor alone first goes on depositing at 300 °C in rev-vdW-DF2. Only bare C atoms and chains become graphite, so any other fragments can jam the face, and delay that by over 100 K.", "rev-vdW-DF2": 773.0, "r²SCAN+rVV10": 773.0, "optB88-vdW": 748.0, "RPBE": 698.0}, {"member": "O2", "note": "With shared crowding, none. At 300 °C rev-vdW-DF2 favours solid C after RuCp2, by 0.05 eV an atom; and RuO2 after O2, by 0.68 eV an atom. The model keeps such atoms on top, for another dose to remove, so a real film may be less pure, or that solid. In the model all sites are alike, and each fragment and top has the best place that was found, so on this face every site can act as the step's edge, and the terraces have no paths of their own. As the precursor lands, a ligand already lets go of much of its hold on the metal, so its binding includes that, and its first barriers aren't those of the whole molecule. Whether a search finds such a form is partly chance, and can make similar precursors' binding differ by over 2 eV. The precursor's carbon has no sink in the model's main runs, so any that stays shuts the face, and limits the growth by assumption. A lack of deposition by the precursor alone, or a window's upper end, is therefore no sign that it's stable. In the other limit, if its carbon can also become graphite with no barrier, which may be too easy, the precursor alone first goes on depositing at 300 °C in rev-vdW-DF2. Only bare C atoms and chains become graphite, so any other fragments can jam the face, and delay that by over 100 K. RuO2 or RuO3 leaves as fast as its vapour pressure in the model allows at 550 to 650 °C in rev-vdW-DF2; 600 to 650 °C in r²SCAN+rVV10; 525 to 650 °C in optB88-vdW; 400 to 575 °C in RPBE. That rate is an upper bound, and the pressure can be several powers of ten off, so any etching, onset or end of growth there is unsure. Up to 400 °C the film is etched as RuO4 in only some functionals (275 to 400 °C in RPBE), so that may be their error. Near or below the simulated amounts of O*, DFT's layers rebuild the face or react, so their saturation is unsure, and a real face may go on reacting.", "rev-vdW-DF2": 448.0, "r²SCAN+rVV10": 473.0, "optB88-vdW": 473.0, "RPBE": 473.0}, {"member": "O2 and then H2", "note": "With shared crowding, 548 K. At 300 °C rev-vdW-DF2 favours solid C after RuCp2, by 0.67 eV an atom; and RuO2 after O2, by 0.68 eV an atom. The model keeps such atoms on top, for another dose to remove, so a real film may be less pure, or that solid. In the model all sites are alike, and each fragment and top has the best place that was found, so on this face every site can act as the step's edge, and the terraces have no paths of their own. As the precursor lands, a ligand already lets go of much of its hold on the metal, so its binding includes that, and its first barriers aren't those of the whole molecule. Whether a search finds such a form is partly chance, and can make similar precursors' binding differ by over 2 eV. The precursor's carbon has no sink in the model's main runs, so any that stays shuts the face, and limits the growth by assumption. A lack of deposition by the precursor alone, or a window's upper end, is therefore no sign that it's stable. In the other limit, if its carbon can also become graphite with no barrier, which may be too easy, the precursor alone first goes on depositing at 300 °C in rev-vdW-DF2. Only bare C atoms and chains become graphite, so any other fragments can jam the face, and delay that by over 100 K. RuO2 or RuO3 leaves as fast as its vapour pressure in the model allows at 550 to 650 °C in rev-vdW-DF2; 600 to 650 °C in r²SCAN+rVV10; 525 to 650 °C in optB88-vdW; 400 to 575 °C in RPBE. That rate is an upper bound, and the pressure can be several powers of ten off, so any etching, onset or end of growth there is unsure. Up to 400 °C the film is etched as RuO4 in only some functionals (250 to 400 °C in RPBE), so that may be their error.", "rev-vdW-DF2": 448.0, "r²SCAN+rVV10": 473.0, "optB88-vdW": 448.0, "RPBE": 448.0}, {"member": "O3", "note": "With shared crowding, none. At 300 °C rev-vdW-DF2 favours solid C after RuCp2, by 0.05 eV an atom; and RuO2 after O3, by 0.68 eV an atom. The model keeps such atoms on top, for another dose to remove, so a real film may be less pure, or that solid. In the model all sites are alike, and each fragment and top has the best place that was found, so on this face every site can act as the step's edge, and the terraces have no paths of their own. As the precursor lands, a ligand already lets go of much of its hold on the metal, so its binding includes that, and its first barriers aren't those of the whole molecule. Whether a search finds such a form is partly chance, and can make similar precursors' binding differ by over 2 eV. The precursor's carbon has no sink in the model's main runs, so any that stays shuts the face, and limits the growth by assumption. A lack of deposition by the precursor alone, or a window's upper end, is therefore no sign that it's stable. In the other limit, if its carbon can also become graphite with no barrier, which may be too easy, the precursor alone first goes on depositing at 300 °C in rev-vdW-DF2. Only bare C atoms and chains become graphite, so any other fragments can jam the face, and delay that by over 100 K. RuO2 or RuO3 leaves as fast as its vapour pressure in the model allows at 550 to 650 °C in rev-vdW-DF2; 600 to 650 °C in r²SCAN+rVV10; 525 to 650 °C in optB88-vdW; 400 to 600 °C in RPBE. That rate is an upper bound, and the pressure can be several powers of ten off, so any etching, onset or end of growth there is unsure. Up to 400 °C the film is etched as RuO4 in only some functionals (275 to 400 °C in RPBE), so that may be their error. Near or below the simulated amounts of O*, DFT's layers rebuild the face or react, so their saturation is unsure, and a real face may go on reacting.", "rev-vdW-DF2": 448.0, "r²SCAN+rVV10": 473.0, "optB88-vdW": 473.0, "RPBE": 473.0}, {"member": "O3 and then H2", "note": "With shared crowding, 548 K. At 300 °C rev-vdW-DF2 favours solid C after RuCp2, by 0.67 eV an atom; and RuO2 after O3, by 0.68 eV an atom. The model keeps such atoms on top, for another dose to remove, so a real film may be less pure, or that solid. In the model all sites are alike, and each fragment and top has the best place that was found, so on this face every site can act as the step's edge, and the terraces have no paths of their own. As the precursor lands, a ligand already lets go of much of its hold on the metal, so its binding includes that, and its first barriers aren't those of the whole molecule. Whether a search finds such a form is partly chance, and can make similar precursors' binding differ by over 2 eV. The precursor's carbon has no sink in the model's main runs, so any that stays shuts the face, and limits the growth by assumption. A lack of deposition by the precursor alone, or a window's upper end, is therefore no sign that it's stable. In the other limit, if its carbon can also become graphite with no barrier, which may be too easy, the precursor alone first goes on depositing at 300 °C in rev-vdW-DF2. Only bare C atoms and chains become graphite, so any other fragments can jam the face, and delay that by over 100 K. RuO2 or RuO3 leaves as fast as its vapour pressure in the model allows at 550 to 650 °C in rev-vdW-DF2; 600 to 650 °C in r²SCAN+rVV10; 525 to 650 °C in optB88-vdW; 400 to 600 °C in RPBE. That rate is an upper bound, and the pressure can be several powers of ten off, so any etching, onset or end of growth there is unsure. Up to 400 °C the film is etched as RuO4 in only some functionals (275 to 400 °C in RPBE), so that may be their error.", "rev-vdW-DF2": 448.0, "r²SCAN+rVV10": 473.0, "optB88-vdW": 448.0, "RPBE": 448.0}], "agreement": {"margin": 25.0, "all methods but RPBE": {"on_each_member's_sign": {"agree": 8, "disagree": 0}, "on_each_pair's_order": {"agree": 15, "disagree": 0, "too_close_to_tell": 13}}, "all methods": {"on_each_member's_sign": {"agree": 8, "disagree": 0}, "on_each_pair's_order": {"agree": 14, "disagree": 0, "too_close_to_tell": 14}}, "r²SCAN+rVV10 against rev-vdW-DF2": {"on_each_member's_sign": {"agree": 8, "disagree": 0}, "on_each_pair's_order": {"agree": 21, "disagree": 0, "too_close_to_tell": 7}, "mean_difference": 28.1, "mean_absolute_difference_as_percent_of_the_mean_size": 5.3, "mean_absolute_difference_in_changes_between_members_as_percent_of_their_mean_size": 13.8}, "optB88-vdW against rev-vdW-DF2": {"on_each_member's_sign": {"agree": 8, "disagree": 0}, "on_each_pair's_order": {"agree": 15, "disagree": 0, "too_close_to_tell": 13}, "mean_difference": -3.12, "mean_absolute_difference_as_percent_of_the_mean_size": 2.9, "mean_absolute_difference_in_changes_between_members_as_percent_of_their_mean_size": 17.8}, "RPBE against rev-vdW-DF2": {"on_each_member's_sign": {"agree": 8, "disagree": 0}, "on_each_pair's_order": {"agree": 20, "disagree": 0, "too_close_to_tell": 8}, "mean_difference": 25.0, "mean_absolute_difference_as_percent_of_the_mean_size": 8.2, "mean_absolute_difference_in_changes_between_members_as_percent_of_their_mean_size": 52.6}}}, {"quantity": "the width of the film's window of self-limited growth up to 400 °C, in K (25 for each temperature in it)", "methods_and_checks": ["Our own mean-field simulations of thermal ALD on one face of the film, every 25 °C from 50 to 650 °C, with rate constants from plane-wave DFT: rev-vdW-DF2's structures and vibrations, and each functional's single points. Doses are 10 Pa of the precursor for 2 s and 100 Pa of each co-reactant for 10 s. optB88-vdW is close kin to rev-vdW-DF2, and RPBE has no dispersion, which can give a molecule a false barrier to landing. The model has only the film's own surface and buries free carbon only where a quantity says so, so it can miss the decomposition that ends a real window. It assumes that by-products never return, so that an uphill cycle can run, that a dose of Si or B limits itself, and that just one layer of a compound film can react in a cycle, and mixes freely. It also assumes that H and a co-reactant's own species don't crowd the precursor's, though in DFT's layers they do. Many windows rest on that, so a note gives rev-vdW-DF2's value with shared crowding where it differs. Each cycle has its own list of steps, whose choice can change a carbon-bearing precursor's growth hundreds of times, and decide whether there is any. A full layer can jam, since a step's products need their whole size in it, which can give a false lack of growth. Growth can be very sensitive to those sizes: making one residue 7% smaller cut one cycle's a hundredfold, and giving fragments that differ only in H their own sizes, in place of one, moved some onsets by over 200 K, in several functionals alike. Growth counts as the film's where it's near its composition, the precursor doesn't go on depositing with its residues, and no one foreign solid stays favoured, with over one atom a nm² of its foreign elements on the face, through all the doses (in unlimited growth, the precursor's) of the last cycle, or of most of the last ones where they swing. One usually is after some dose, so a real film may be impure. Growth doesn't count as self-limited where a longer dose of the precursor, or of a co-reactant with Al or Zn, was found to raise the deposit steeply, to several layers. All four functionals put every checked deposition from a halide, a carbonyl or RuO4 too far uphill, by about half of its enthalpy's mean size, so a lack of growth, or etching, may be false even where they agree. This model missed our pass mark against published processes (70% of each outcome right, and temperatures within 50 K, better than guessing their median and 75% in order). So did an earlier version, whose cases guided its changes. It ran at its own doses, on flat faces, and is fitted to no case, but wasn't built blind to any. Growth counted, self-limited or not, at any temperature that the paper tried, unless one foreign solid stayed favoured. The figures are rev-vdW-DF2's. Its new cases are too few for a pass. Of 6 processes that grew the metal, it grew it in 3, but all of those are just old cases with one more dose. In 6 that grew an oxide or a nitride, it grew no metal, but nothing else either. For 7 precursors, its temperatures of decomposition were a mean 219 K from the published ones (42% of the absolute temperature; +162 K with its sign), or 120 K (23%; +40 K) if their carbon can become graphite, against 85 K for guessing their median. Many of the published ones are only upper bounds, and one is disputed. On the old cases, which are no test of the changes, it grew the metal in 19 of the 24 that did (RPBE in 4, and rev-vdW-DF2 in 2 if every adsorbate crowds every other), and wrongly in 3 of the 11 that didn't. It was off by 78 K (16%; +58 K) in 18 lowest reported temperatures of growth, against 47 K for guessing, and by 267 K (50%; +255 K) in 8 of decomposition, or 126 K (24%; +37 K) with graphite, against 86 K. Temperatures outside 50 to 650 °C count as those ends, and without graphite 9 of the 15 precursors didn't decompose below 650 °C. Most of the processes that grew the metal burn the ligands of Ru, Rh or Ir, and none confirms the model's growth from a chloride, or of a silicide or an aluminide. The model also missed our pass mark on published processes for Co, Cu, Ni, Pt, W and four nitrides, with no silicide or aluminide among them. They were listed beforehand, but the model was then changed after runs on closely related cycles, and a few weren't calculated. In rev-vdW-DF2 it grew the metal in 13 of 15 that did (7 if every adsorbate crowds every other, and 4 in RPBE), though two of those were only a Cu precursor's own decomposition. The count stayed at 13 until more of nitrogen's steps were added, which made it 14, but that came after these results had been seen, so the gain is no test. It grew the metal in just 2 of 12 more that had been set aside as poorer tests. It grew a conducting nitride in 2 of 10 that did, and only from 450 °C. Of 28 that gave an oxide, another nitride or nothing, it wrongly grew the conductor in 11 (4 with that crowding), and nothing in 14. With O₂ or O₃ as the only co-reactant, all 12 processes of Co, Cu, Ni and W really gave oxides, but it gave the metal in 7. It was off by a mean 122 K (23% of the absolute temperature; +89 K with its sign) in 11 lowest reported temperatures of growth, most of all on the nitrides, against 79 K for guessing their median. In 11 temperatures of decomposition, many only bounds and none on Cu or Ni, it was off by 264 K (51%; +264 K), or 135 K (26%; +84 K) with graphite, against 66 K. Those figures count as 650 °C the 2 that didn't grow below that, and the 7 that didn't decompose (1 with graphite)."], "members": [{"member": "CH3OH", "note": "In the model all sites are alike, and each fragment and top has the best place that was found, so on this face every site can act as the step's edge, and the terraces have no paths of their own. As the precursor lands, a ligand already lets go of much of its hold on the metal, so its binding includes that, and its first barriers aren't those of the whole molecule. Whether a search finds such a form is partly chance, and can make similar precursors' binding differ by over 2 eV. The precursor's carbon has no sink in the model's main runs, so any that stays shuts the face, and limits the growth by assumption. A lack of deposition by the precursor alone, or a window's upper end, is therefore no sign that it's stable. In the other limit, if its carbon can also become graphite with no barrier, which may be too easy, the precursor alone first goes on depositing at 300 °C in rev-vdW-DF2. Only bare C atoms and chains become graphite, so any other fragments can jam the face, and delay that by over 100 K.", "rev-vdW-DF2": 0.0, "r²SCAN+rVV10": 0.0, "optB88-vdW": 0.0, "RPBE": 0.0}, {"member": "H2", "note": "In the model all sites are alike, and each fragment and top has the best place that was found, so on this face every site can act as the step's edge, and the terraces have no paths of their own. As the precursor lands, a ligand already lets go of much of its hold on the metal, so its binding includes that, and its first barriers aren't those of the whole molecule. Whether a search finds such a form is partly chance, and can make similar precursors' binding differ by over 2 eV. The precursor's carbon has no sink in the model's main runs, so any that stays shuts the face, and limits the growth by assumption. A lack of deposition by the precursor alone, or a window's upper end, is therefore no sign that it's stable. In the other limit, if its carbon can also become graphite with no barrier, which may be too easy, the precursor alone first goes on depositing at 300 °C in rev-vdW-DF2. Only bare C atoms and chains become graphite, so any other fragments can jam the face, and delay that by over 100 K.", "rev-vdW-DF2": 0.0, "r²SCAN+rVV10": 0.0, "optB88-vdW": 0.0, "RPBE": 0.0}, {"member": "H2O", "note": "With shared crowding, 0 K. The precursor's own deposition leaves 75 K of rev-vdW-DF2's window if its carbon can also become graphite with no barrier. At 325 °C rev-vdW-DF2 favours solid C after RuCp2, by 0.12 eV an atom; and RuO2 after H2O, by 0.15 eV an atom. The model keeps such atoms on top, for another dose to remove, so a real film may be less pure, or that solid. In the model all sites are alike, and each fragment and top has the best place that was found, so on this face every site can act as the step's edge, and the terraces have no paths of their own. As the precursor lands, a ligand already lets go of much of its hold on the metal, so its binding includes that, and its first barriers aren't those of the whole molecule. Whether a search finds such a form is partly chance, and can make similar precursors' binding differ by over 2 eV. The precursor's carbon has no sink in the model's main runs, so any that stays shuts the face, and limits the growth by assumption. A lack of deposition by the precursor alone, or a window's upper end, is therefore no sign that it's stable. In the other limit, if its carbon can also become graphite with no barrier, which may be too easy, the precursor alone first goes on depositing at 300 °C in rev-vdW-DF2. Only bare C atoms and chains become graphite, so any other fragments can jam the face, and delay that by over 100 K.", "rev-vdW-DF2": 200.0, "r²SCAN+rVV10": 175.0, "optB88-vdW": 225.0, "RPBE": 100.0}, {"member": "HCOOH", "note": "With shared crowding, 25 K. The precursor's own deposition leaves 50 K of rev-vdW-DF2's window if its carbon can also become graphite with no barrier. At 325 °C rev-vdW-DF2 favours solid C after RuCp2, by 0.59 eV an atom. The model keeps such atoms on top, for another dose to remove, so a real film may be less pure, or that solid. In the model all sites are alike, and each fragment and top has the best place that was found, so on this face every site can act as the step's edge, and the terraces have no paths of their own. As the precursor lands, a ligand already lets go of much of its hold on the metal, so its binding includes that, and its first barriers aren't those of the whole molecule. Whether a search finds such a form is partly chance, and can make similar precursors' binding differ by over 2 eV. The precursor's carbon has no sink in the model's main runs, so any that stays shuts the face, and limits the growth by assumption. A lack of deposition by the precursor alone, or a window's upper end, is therefore no sign that it's stable. In the other limit, if its carbon can also become graphite with no barrier, which may be too easy, the precursor alone first goes on depositing at 300 °C in rev-vdW-DF2. Only bare C atoms and chains become graphite, so any other fragments can jam the face, and delay that by over 100 K. At 350 °C in RPBE, where no growth is given, Ru starts to deposit within 200 more cycles, though perhaps not as the pure film. A functional was run so long at one temperature at most, so growth may start late at others too. At 250 °C in rev-vdW-DF2; 300 °C in r²SCAN+rVV10; 225 °C in optB88-vdW; 375 °C in RPBE the cycles don't settle, but swing, and their mean is given. Such swings need the model's uniform layer, and may not be real.", "rev-vdW-DF2": 175.0, "r²SCAN+rVV10": 100.0, "optB88-vdW": 200.0, "RPBE": 50.0}, {"member": "N2H4", "note": "In the model all sites are alike, and each fragment and top has the best place that was found, so on this face every site can act as the step's edge, and the terraces have no paths of their own. As the precursor lands, a ligand already lets go of much of its hold on the metal, so its binding includes that, and its first barriers aren't those of the whole molecule. Whether a search finds such a form is partly chance, and can make similar precursors' binding differ by over 2 eV. The precursor's carbon has no sink in the model's main runs, so any that stays shuts the face, and limits the growth by assumption. A lack of deposition by the precursor alone, or a window's upper end, is therefore no sign that it's stable. In the other limit, if its carbon can also become graphite with no barrier, which may be too easy, the precursor alone first goes on depositing at 300 °C in rev-vdW-DF2. Only bare C atoms and chains become graphite, so any other fragments can jam the face, and delay that by over 100 K.", "rev-vdW-DF2": 0.0, "r²SCAN+rVV10": 0.0, "optB88-vdW": 0.0, "RPBE": 0.0}, {"member": "NH3", "note": "In the model all sites are alike, and each fragment and top has the best place that was found, so on this face every site can act as the step's edge, and the terraces have no paths of their own. As the precursor lands, a ligand already lets go of much of its hold on the metal, so its binding includes that, and its first barriers aren't those of the whole molecule. Whether a search finds such a form is partly chance, and can make similar precursors' binding differ by over 2 eV. The precursor's carbon has no sink in the model's main runs, so any that stays shuts the face, and limits the growth by assumption. A lack of deposition by the precursor alone, or a window's upper end, is therefore no sign that it's stable. In the other limit, if its carbon can also become graphite with no barrier, which may be too easy, the precursor alone first goes on depositing at 300 °C in rev-vdW-DF2. Only bare C atoms and chains become graphite, so any other fragments can jam the face, and delay that by over 100 K.", "rev-vdW-DF2": 0.0, "r²SCAN+rVV10": 0.0, "optB88-vdW": 0.0, "RPBE": 0.0}, {"member": "O2", "note": "With shared crowding, 0 K. The precursor's own deposition leaves 125 K of rev-vdW-DF2's window if its carbon can also become graphite with no barrier. At 300 °C rev-vdW-DF2 favours solid C after RuCp2, by 0.05 eV an atom; and RuO2 after O2, by 0.68 eV an atom. The model keeps such atoms on top, for another dose to remove, so a real film may be less pure, or that solid. In the model all sites are alike, and each fragment and top has the best place that was found, so on this face every site can act as the step's edge, and the terraces have no paths of their own. As the precursor lands, a ligand already lets go of much of its hold on the metal, so its binding includes that, and its first barriers aren't those of the whole molecule. Whether a search finds such a form is partly chance, and can make similar precursors' binding differ by over 2 eV. The precursor's carbon has no sink in the model's main runs, so any that stays shuts the face, and limits the growth by assumption. A lack of deposition by the precursor alone, or a window's upper end, is therefore no sign that it's stable. In the other limit, if its carbon can also become graphite with no barrier, which may be too easy, the precursor alone first goes on depositing at 300 °C in rev-vdW-DF2. Only bare C atoms and chains become graphite, so any other fragments can jam the face, and delay that by over 100 K. RuO2 or RuO3 leaves as fast as its vapour pressure in the model allows at 550 to 650 °C in rev-vdW-DF2; 600 to 650 °C in r²SCAN+rVV10; 525 to 650 °C in optB88-vdW; 400 to 575 °C in RPBE. That rate is an upper bound, and the pressure can be several powers of ten off, so any etching, onset or end of growth there is unsure. Up to 400 °C the film is etched as RuO4 in only some functionals (275 to 400 °C in RPBE), so that may be their error. Near or below the simulated amounts of O*, DFT's layers rebuild the face or react, so their saturation is unsure, and a real face may go on reacting.", "rev-vdW-DF2": 250.0, "r²SCAN+rVV10": 200.0, "optB88-vdW": 225.0, "RPBE": 50.0}, {"member": "O2 and then H2", "note": "With shared crowding, 150 K. The precursor's own deposition leaves 125 K of rev-vdW-DF2's window if its carbon can also become graphite with no barrier. At 300 °C rev-vdW-DF2 favours solid C after RuCp2, by 0.67 eV an atom; and RuO2 after O2, by 0.68 eV an atom. The model keeps such atoms on top, for another dose to remove, so a real film may be less pure, or that solid. In the model all sites are alike, and each fragment and top has the best place that was found, so on this face every site can act as the step's edge, and the terraces have no paths of their own. As the precursor lands, a ligand already lets go of much of its hold on the metal, so its binding includes that, and its first barriers aren't those of the whole molecule. Whether a search finds such a form is partly chance, and can make similar precursors' binding differ by over 2 eV. The precursor's carbon has no sink in the model's main runs, so any that stays shuts the face, and limits the growth by assumption. A lack of deposition by the precursor alone, or a window's upper end, is therefore no sign that it's stable. In the other limit, if its carbon can also become graphite with no barrier, which may be too easy, the precursor alone first goes on depositing at 300 °C in rev-vdW-DF2. Only bare C atoms and chains become graphite, so any other fragments can jam the face, and delay that by over 100 K. RuO2 or RuO3 leaves as fast as its vapour pressure in the model allows at 550 to 650 °C in rev-vdW-DF2; 600 to 650 °C in r²SCAN+rVV10; 525 to 650 °C in optB88-vdW; 400 to 575 °C in RPBE. That rate is an upper bound, and the pressure can be several powers of ten off, so any etching, onset or end of growth there is unsure. Up to 400 °C the film is etched as RuO4 in only some functionals (250 to 400 °C in RPBE), so that may be their error.", "rev-vdW-DF2": 250.0, "r²SCAN+rVV10": 225.0, "optB88-vdW": 250.0, "RPBE": 75.0}, {"member": "O3", "note": "With shared crowding, 0 K. The precursor's own deposition leaves 125 K of rev-vdW-DF2's window if its carbon can also become graphite with no barrier. At 300 °C rev-vdW-DF2 favours solid C after RuCp2, by 0.05 eV an atom; and RuO2 after O3, by 0.68 eV an atom. The model keeps such atoms on top, for another dose to remove, so a real film may be less pure, or that solid. In the model all sites are alike, and each fragment and top has the best place that was found, so on this face every site can act as the step's edge, and the terraces have no paths of their own. As the precursor lands, a ligand already lets go of much of its hold on the metal, so its binding includes that, and its first barriers aren't those of the whole molecule. Whether a search finds such a form is partly chance, and can make similar precursors' binding differ by over 2 eV. The precursor's carbon has no sink in the model's main runs, so any that stays shuts the face, and limits the growth by assumption. A lack of deposition by the precursor alone, or a window's upper end, is therefore no sign that it's stable. In the other limit, if its carbon can also become graphite with no barrier, which may be too easy, the precursor alone first goes on depositing at 300 °C in rev-vdW-DF2. Only bare C atoms and chains become graphite, so any other fragments can jam the face, and delay that by over 100 K. RuO2 or RuO3 leaves as fast as its vapour pressure in the model allows at 550 to 650 °C in rev-vdW-DF2; 600 to 650 °C in r²SCAN+rVV10; 525 to 650 °C in optB88-vdW; 400 to 600 °C in RPBE. That rate is an upper bound, and the pressure can be several powers of ten off, so any etching, onset or end of growth there is unsure. Up to 400 °C the film is etched as RuO4 in only some functionals (275 to 400 °C in RPBE), so that may be their error. Near or below the simulated amounts of O*, DFT's layers rebuild the face or react, so their saturation is unsure, and a real face may go on reacting.", "rev-vdW-DF2": 250.0, "r²SCAN+rVV10": 200.0, "optB88-vdW": 225.0, "RPBE": 75.0}, {"member": "O3 and then H2", "note": "With shared crowding, 150 K. The precursor's own deposition leaves 125 K of rev-vdW-DF2's window if its carbon can also become graphite with no barrier. At 300 °C rev-vdW-DF2 favours solid C after RuCp2, by 0.67 eV an atom; and RuO2 after O3, by 0.68 eV an atom. The model keeps such atoms on top, for another dose to remove, so a real film may be less pure, or that solid. In the model all sites are alike, and each fragment and top has the best place that was found, so on this face every site can act as the step's edge, and the terraces have no paths of their own. As the precursor lands, a ligand already lets go of much of its hold on the metal, so its binding includes that, and its first barriers aren't those of the whole molecule. Whether a search finds such a form is partly chance, and can make similar precursors' binding differ by over 2 eV. The precursor's carbon has no sink in the model's main runs, so any that stays shuts the face, and limits the growth by assumption. A lack of deposition by the precursor alone, or a window's upper end, is therefore no sign that it's stable. In the other limit, if its carbon can also become graphite with no barrier, which may be too easy, the precursor alone first goes on depositing at 300 °C in rev-vdW-DF2. Only bare C atoms and chains become graphite, so any other fragments can jam the face, and delay that by over 100 K. RuO2 or RuO3 leaves as fast as its vapour pressure in the model allows at 550 to 650 °C in rev-vdW-DF2; 600 to 650 °C in r²SCAN+rVV10; 525 to 650 °C in optB88-vdW; 400 to 600 °C in RPBE. That rate is an upper bound, and the pressure can be several powers of ten off, so any etching, onset or end of growth there is unsure. Up to 400 °C the film is etched as RuO4 in only some functionals (275 to 400 °C in RPBE), so that may be their error.", "rev-vdW-DF2": 250.0, "r²SCAN+rVV10": 225.0, "optB88-vdW": 250.0, "RPBE": 75.0}], "agreement": {"margin": 25.0, "all methods but RPBE": {"on_each_member's_sign": {"agree": 6, "disagree": 0, "too_close_to_tell": 4}, "on_each_pair's_order": {"agree": 26, "disagree": 0, "too_close_to_tell": 19}}, "all methods": {"on_each_member's_sign": {"agree": 6, "disagree": 0, "too_close_to_tell": 4}, "on_each_pair's_order": {"agree": 24, "disagree": 1, "too_close_to_tell": 20}}, "r²SCAN+rVV10 against rev-vdW-DF2": {"on_each_member's_sign": {"agree": 6, "disagree": 0, "too_close_to_tell": 4}, "on_each_pair's_order": {"agree": 30, "disagree": 0, "too_close_to_tell": 15}, "mean_difference": -25.0, "mean_absolute_difference_as_percent_of_the_mean_size": 18.2, "mean_absolute_difference_in_changes_between_members_as_percent_of_their_mean_size": 22.4}, "optB88-vdW against rev-vdW-DF2": {"on_each_member's_sign": {"agree": 6, "disagree": 0, "too_close_to_tell": 4}, "on_each_pair's_order": {"agree": 26, "disagree": 0, "too_close_to_tell": 19}, "mean_difference": 0.0, "mean_absolute_difference_as_percent_of_the_mean_size": 7.3, "mean_absolute_difference_in_changes_between_members_as_percent_of_their_mean_size": 13.3}, "RPBE against rev-vdW-DF2": {"on_each_member's_sign": {"agree": 6, "disagree": 0, "too_close_to_tell": 4}, "on_each_pair's_order": {"agree": 24, "disagree": 1, "too_close_to_tell": 20}, "mean_difference": -95.0, "mean_absolute_difference_as_percent_of_the_mean_size": 69.1, "mean_absolute_difference_in_changes_between_members_as_percent_of_their_mean_size": 73.9}}}]}